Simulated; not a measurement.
{"formula": "La3ZrN4", "space_group": "Cmmm", "property": "orbital make-up of the electronic states", "method": {"name": "r²SCAN, with Löwdin's projections of the states", "program": "our DFT code", "known_error": "In our tests on 61 crystals, our DFT code and VASP agreed within 0.05 eV on a centre and 1 point on a share nine times in ten, but another choice of orbitals often changes a share by 10 to 60% of itself, and typically moves a centre by 0.1 eV, or by 0.3 for an early metal's d and 0.7 for a metal's p."}, "notes": ["Our DFT code projects the states on free atoms' orbitals, made orthogonal by Löwdin's method, and our own script averages over energy, so counts and shares are approximate.", "A shell's centre is the mean energy of the middle 80% of its filled states, over all its element's atoms, and its marks are the means around their 10% and 90% points. Its count includes its share of the bonds, so a formally empty shell has one too.", "What a shell has below the lowest energy that is counted, as in the 2s bands of N, O and F, is left out, so its count can be short.", "Energies are from the Fermi level, and states are counted down to −12 eV. A shell may have gaps between its marks, so its centre is a mean and needn't be a level. Weight in a distant band can pull a mark far out, and the centre too.", "Densities of states are of both spins, and are converged to about 5%, except beside narrow peaks and in dips. Those at the Fermi level are averaged over about 0.1 eV, so beside a steep edge they take in its tail.", "The rest of the states lies in shells that aren't named, such as most elements' outer s, or in no orbital, as between the atoms. Most metals' empty p shells aren't projected on, so their neighbours' counts and shares take in part of that weight.", "The d shell of La is wide enough to take in part of the neighbours' states, so its weight in the filled states and at the Fermi level can be too high.", "The f shell of La is empty in the free atom, so its count is mixed in from other states, and its weight in the filled states and at the Fermi level depends much on the projection."], "values": {"filled_shells": {"La 5d": {"electrons_per_atom": 1.5, "centre_eV": -2.73, "lower_mark_eV": -4.1, "upper_mark_eV": -0.8}, "La 4f": {"electrons_per_atom": 0.2, "centre_eV": -2.28, "lower_mark_eV": -3.8, "upper_mark_eV": -0.8}, "Zr 4d": {"electrons_per_atom": 2.1, "centre_eV": -3.04, "lower_mark_eV": -4.0, "upper_mark_eV": -1.4}, "N 2p": {"electrons_per_atom": 4.0, "centre_eV": -2.78, "lower_mark_eV": -4.0, "upper_mark_eV": -1.6}}, "states_at_the_fermi_level_per_eV_per_atom": 0.19, "mean_states_per_eV_per_atom_in_ranges_from_the_fermi_level": {"−1.5 to 0 eV": 0.17, "−0.3 to 0 eV": 0.17, "0 to 0.3 eV": 0.24, "0 to 1.5 eV": 0.32}, "shares_at_the_fermi_level_percent": {"La 5d": 57, "N 2p": 17, "Zr 4d": 15, "La 4f": 9, "the rest": 2}, "states_at_the_fermi_level_per_eV_per_atom_of_its_element": {"La 5d": 0.29, "La 4f": 0.047, "Zr 4d": 0.23, "N 2p": 0.063}}, "structure": {"cell": {"a": 7.246, "b": 10.216, "c": 3.572}, "sites": [["La", "2a", 0, 0, 0], ["La", "4f", 0.25, 0.25, 0.5], ["Zr", "2b", 0.5, 0, 0], ["N", "4h", 0.2763, 0, 0.5], ["N", "4i", 0, 0.2759, 0]], "relaxed_in": "r²SCAN", "starting_structure": "a guess, made by putting other elements into a known structure and scaling its cell"}, "ground_state": {"method": "r²SCAN", "program": "our DFT code", "energy_above_hull_meV_per_atom": 64, "magnetic_order": "none"}, "notes_on_the_results": {"notes": ["Within 1.5 eV of the Fermi level the density of states, per eV and atom and averaged over about 0.1 eV, is highest (0.75) at the lower end of that range. Within 1.5 eV of the Fermi level it is lowest (0.039) at −1.00 eV."]}, "run_times": {"this_property": ["Our DFT code, r²SCAN single point with density of states (8 atoms, 360 k-points, 2,178-point k-mesh for the density of states): 18 s on 16 vCPUs (AMD EPYC)."]}}